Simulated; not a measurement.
{"formula": "Ta2SiTe4", "space_group": "P2_1/c", "property": "band gap", "method": {"name": "HSE06, without phonons or spin–orbit coupling, but for the values that name the coupling", "program": "dft", "known_error": "In our tests on 27 semiconductors to which it gave under 1 eV, HSE06 missed the measured gap by 0.2 eV on average."}, "notes": ["HSE06's band edges were sought on its k-mesh, at points where the ground state's bands lie at or near their edges, and where its own levels pointed to a narrower gap. So a place that symmetry doesn't fix is usually taken from those bands, and is only rough.", "The change that spin–orbit coupling makes to the gap is from HSE06 made self-consistent with it.", "In our tests on 16 gaps under 4 eV, HSE06 with the coupling was 0.2 eV narrower than measured on average, and it can be 1 eV narrower in an ionic crystal.", "Coordinates of k are in the reciprocal axes of the conventional cell."], "caution": "The crystal's structure or ground state is in some doubt; see the notes after the results.", "structure": {"cell": {"a": 6.342, "b": 7.87, "c": 15.09, "beta": 106.91}, "sites": [["Ta", "4e", 0.1463, 0.036, 0.2498], ["Ta", "4e", 0.3539, 0.7133, 0.2501], ["Si", "4e", 0.25, 0.1254, 0.7503], ["Te", "4e", 0.0644, 0.2364, 0.8808], ["Te", "4e", 0.116, 0.7347, 0.8806], ["Te", "4e", 0.3841, 0.5156, 0.6191], ["Te", "4e", 0.4349, 0.0152, 0.6195]], "relaxed_in": "r²SCAN+rVV10", "starting_structure": "a guess, made by putting other elements into another crystal's structure, and relaxing or resizing it with learned potentials"}, "values": {"band_gap_eV": 0.29, "gap_type": "indirect", "valence_top_at": "Γ", "conduction_bottom_at": "near k = (0, 0.25, 0)", "least_direct_gap_eV": 0.53, "least_direct_gap_at": "near k = (0, 0.18, 0)", "band_gap_with_spin_orbit_eV": 0.22, "least_direct_gap_with_spin_orbit_eV": 0.49}, "ground_state": {"method": "r²SCAN+rVV10", "program": "dft", "energy_above_hull_meV_per_atom": 0, "band_gap_eV": 0.13, "band_gap_with_spin_orbit_eV": 0.09, "magnetic_order": "none"}, "notes_on_the_results": {"notes": ["At their nearest, the two edges' k-points lie 0.20 Å⁻¹ apart.", "The coupling changes the ground state's gap by at most a third, and on average narrows its direct gaps by under a third of the least one, so the bands are taken not to be inverted by it.", "The remaining notes are on the crystal's structure and ground state.", "The ground state's band edges weren't searched for again with spin–orbit coupling, so its gap with that may be too wide."]}, "run_times": {"this_property": ["HSE06 single point with band energies, 6 runs (28 atoms): from 35 s (16 k-points, bands at 5 k-points) to 67 s (16 k-points, bands at 9 k-points) on 32 vCPUs (AMD EPYC), summing to 5.5 min.", "HSE06 single point with band energies, 3 runs (28 atoms, 9 k-points): from 45 s (bands at 6 k-points) to 84 s (bands at 12 k-points) on 16 vCPUs (AMD EPYC), summing to 3.5 min.", "HSE06 single point, 2 runs (28 atoms): 32 s (18 k-points) and 35 s (16 k-points) on 32 vCPUs (AMD EPYC).", "HSE06 single point (28 atoms, 9 k-points): 26 s on 16 vCPUs (AMD EPYC).", "HSE06+SOC single point with band energies, 4 runs (28 atoms, 18 k-points): from 17 min (bands at 2 k-points) to 50 min (bands at 21 k-points) on 16 vCPUs (Intel Xeon), summing to 2.1 h.", "Together these used 39 vCPU-hours."]}}